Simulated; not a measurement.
{"material": "Fm-3m Mg₂Si(111) on R-3m SnSb₂Te₄(0001)", "family": "junctions of semiconductors and insulators", "design": {"substrate": "SnSb2Te4", "film": "Mg2Si", "fit": 1}, "method": "One abrupt interface between two stoichiometric slabs in vacuum, at 0 K, with the film strained to the substrate. Indices are on the axes of each space group's standard setting. Each crystal was relaxed beforehand in r²SCAN+rVV10 in VASP. The learned potential PET-MAD ranked its faces and endings, and with D3 chose the arrangement, and but for magnetic metals and some other magnets set the film's thinning and inner displacements and each slab's far face, which DFT holds as they are. r²SCAN+rVV10 in our DFT code (PAW, 480 eV, dipole correction) relaxed up to 6 Å on each side of the interface, and the same atoms of each slab alone, for up to three pairs of endings. The values are those of the pair with the highest work of separation less the cost of its two cuts, which is the potential's less what the bare slabs gain in DFT. Band edges are those of the unstrained bulk crystals in HSE06, plus any spin–orbit shift from r²SCAN in VASP, lined up by the atoms' potentials in each slab's middle, and followed to the interface along any field there.", "check_against_measurements": {"summary": "The valence offsets were compared with published measurements on 103 pairs, whatever face was measured, and the conduction offsets on 40, many of them derived from measured gaps. They were 0.91 and 0.93 eV off (root mean square). Half of the valence offsets were within 0.38 eV, but 19 missed by over 1 eV, and the worst by 3.9 eV. Sorted afterwards, those with a face that is said to be made neutral by a partly filled plane, or with a warning of a field, did no better than predicting no change, and those with a gap of over 6 eV were about 1.2 eV off. The work and the dipole are unchecked. About a fifth of the library was added after this comparison: most of its magnets, ordered alloys and semimetals, every crystal of over 24 atoms, and those with Pr, Nd or a noble gas.", "properties": {"valence offset": {"bar": "missed, with a mean error in a change of 0.92 eV, against a bar of 0.35 and 1.76 for predicting no change", "least_change_taken_as_resolved": "0.95 eV"}, "conduction offset": {"bar": "missed, with a mean error in a change of 0.70 eV, against a bar of 0.35 and 1.42 for predicting no change", "least_change_taken_as_resolved": "0.95 eV"}}}, "known_limit": "Our DFT code often warns that a k-mesh, which is shifted off Γ, lacks the crystal's symmetry. For 107 bulk crystals with that warning, the HSE06 gaps were within 0.1 eV of VASP's. Its effect on the slabs is untested.", "warnings": ["Spin–orbit coupling may close or invert SnSb₂Te₄'s gap, which these edges don't allow for, so they may be out by a few tenths of an eV.", "Nothing tests how far the two crystals would react in time, or whether this interface could be grown. Other faces, endings or oxygen contents can give very different values."], "caution": "Some of these results are doubtful; see the notes after them.", "substrate": {"formula": "SnSb2Te4", "space_group": "R-3m", "lattice_lengths_A": [4.333, 4.333, 42.31], "face": "(0001)", "cells_in_the_ending": 1, "outer_planes_before_relaxing": "Te, Sb at 1.7 Å", "on_the_relaxed_bare_face": "each element's outermost atom lies at a depth of 0.0 Å for Te, 1.7 Å for Sb and 5.5 Å for Sn", "hse06_gap_eV": 0.22, "r2scan_rvv10_gap_without_spin_orbit_coupling_eV": 0.43, "spin_orbit_coupling_included": true, "bare_ionisation_energy_eV": 4.8, "bare_electron_affinity_eV": 4.58}, "film": {"formula": "Mg2Si", "space_group": "Fm-3m", "lattice_lengths_A": [6.322, 6.322, 6.322], "face": "(111)", "cells_in_the_ending": 1, "outer_planes_before_relaxing": "Mg, Si at 0.9 Å, Mg at 1.8 Å", "on_the_relaxed_bare_face": "each element's outermost atom lies at a depth of 0.0 Å for Mg and 0.8 Å for Si", "note": "The lattice lengths are the unstrained crystal's, and the bare levels the strained film's.", "hse06_gap_eV": 0.54, "r2scan_rvv10_gap_without_spin_orbit_coupling_eV": 0.4, "spin_orbit_coupling_included": false, "bare_ionisation_energy_eV": 3.11, "bare_electron_affinity_eV": 2.57}, "fit": "1 cell of Mg₂Si(111) on 1 of SnSb₂Te₄(0001), with [1-10] along [1-210], in 16.3 Å² and 35 atoms; the film is strained by −3.1% and −3.1% in the plane and +1.6% along its normal", "values": {"valence_offset_eV": 0.48, "conduction_offset_eV": 0.8, "work_of_separation_J_per_m2": 0.58, "shortest_distance_across_A": 2.92, "interface_dipole_eV": -1.21, "alignment": "a broken gap (type III), with the lower conduction edge in SnSb₂Te₄ and the higher valence edge in Mg₂Si"}, "standard_errors": {"valence_offset_eV": 0.2, "conduction_offset_eV": 0.2, "interface_dipole_eV": 0.2}, "definitions": {"valence_offset_eV": "The film's valence edge less the substrate's.", "conduction_offset_eV": "The film's conduction edge less the substrate's.", "work_of_separation_J_per_m2": "The energy to part the interface into two relaxed slabs, with the film still strained.", "shortest_distance_across_A": "The shortest distance between an atom of the substrate and one of the film.", "interface_dipole_eV": "How far joining raises the film's levels against the substrate's, from where a common vacuum level puts them.", "standard_errors": "Rough allowances for tied endings, a field in a slab, charge in r²SCAN's bands or a semimetal's gap on the k-mesh. They aren't statistical, and leave out the method's own error."}, "search": ["the learned potential PET-MAD, with D3's dispersion, relaxed 32 placings, and has a work of separation of 0.89 J/m² for this one", "SnSb₂Te₄ ends, before relaxing and in one cell of its face, in Te, Sb at 1.7 Å", "Mg₂Si ends, before relaxing and in one cell of its face, in Mg, Si at 0.9 Å, Mg at 1.8 Å"], "other_endings": [], "bonding": "shortest distance across 2.92 Å (Mg–Te, the film's atom first); contacts within 1.17 times their covalent radii and 0.7 Å of both atoms' shortest: Mg–Te 6.2 per nm² at 2.92 Å", "structure": {"cell_A": [[4.333, 0.0, 0.0], [-2.166, 3.752, 0.0], [0.0, 0.0, 67.2]], "symbols": "Te Sb Te Sn Te Sb Te Te Sb Te Sn Te Sb Te Mg Si Mg Mg Si Mg Mg Si Mg Mg Si Mg Mg Si Mg Mg Si Mg Mg Si Mg", "substrate_atoms": 14, "positions_from_the_learned_potential_A": [[2.17, 1.25, 7.6], [0.0, 0.01, 9.26], [-0.0, 2.5, 11.25], [2.17, 1.25, 13.12], [0.0, 0.0, 15.0], [-0.0, 2.5, 16.98], [2.17, 1.25, 18.63], [0.0, 0.0, 21.71], [0.0, 2.5, 23.37], [2.17, 1.25, 25.34], [0.0, 0.0, 27.22], [-0.01, 2.5, 29.18], [2.17, 1.24, 31.08], [2.15, 3.75, 32.76], [2.07, 1.26, 59.6], [-0.09, 2.52, 58.82], [4.24, 0.01, 57.81], [-0.09, 2.51, 56.03], [4.24, 0.01, 55.07], [2.07, 1.26, 54.15], [4.24, 0.01, 52.33], [2.07, 1.26, 51.38], [-0.09, 2.51, 50.44], [2.07, 1.26, 48.62], [-0.09, 2.51, 47.67], [4.24, 0.01, 46.73], [-0.09, 2.51, 44.91], [4.24, 0.01, 43.96], [2.07, 1.26, 43.02], [4.24, 0.01, 41.2], [2.07, 1.26, 40.29], [-0.09, 2.52, 39.29], [2.08, 1.26, 37.48], [-0.09, 2.52, 36.57], [4.24, 0.01, 35.61]], "relaxed_positions_A": [[2.17, 1.25, 7.6], [0.0, 0.01, 9.26], [-0.0, 2.5, 11.25], [2.17, 1.25, 13.12], [0.0, 0.0, 15.0], [0.0, 2.5, 16.98], [2.17, 1.25, 18.63], [0.0, 0.0, 21.71], [0.0, 2.5, 23.37], [2.17, 1.25, 25.34], [0.0, 0.0, 27.22], [0.01, 2.5, 29.15], [2.15, 1.26, 31.06], [2.18, 3.74, 32.73], [2.08, 1.27, 59.64], [-0.09, 2.52, 58.86], [4.24, 0.01, 57.85], [-0.09, 2.52, 56.07], [4.24, 0.02, 55.11], [2.08, 1.27, 54.19], [4.24, 0.01, 52.36], [2.08, 1.27, 51.42], [-0.09, 2.52, 50.48], [2.08, 1.27, 48.65], [-0.09, 2.52, 47.71], [4.24, 0.01, 46.77], [-0.09, 2.52, 44.94], [4.24, 0.01, 44.0], [2.08, 1.27, 43.06], [4.24, 0.01, 41.23], [2.08, 1.26, 40.3], [-0.08, 2.51, 39.32], [2.08, 1.27, 37.5], [-0.08, 2.51, 36.57], [4.26, 0.0, 35.65]], "largest_force_eV_per_A": 0.012}, "notes_on_the_results": {"warnings": ["In r²SCAN's narrower gaps the two crystals' bands overlap, so charge that passes between them may make the offsets too small."]}, "run_times": ["structure search with the learned potential PET-MAD and D3 (35 atoms): 55 s on 16 vCPUs (Intel Xeon).", "r²SCAN+rVV10 potentials and edges of a bulk crystal in our DFT code, 2 runs (3 to 7 atoms): 5 to 6 s each on 16 vCPUs (AMD EPYC).", "HSE06 band edges of a bulk crystal in our DFT code, 2 runs (3 to 7 atoms): 7 to 11 s each on 16 vCPUs (AMD EPYC).", "r²SCAN+rVV10 relaxation of a slab in our DFT code, 3 runs (14 to 35 atoms): 24 to 157 s each on 16 vCPUs (AMD EPYC, Intel Xeon).", "r²SCAN+rVV10 single point of a slab in our DFT code, 3 runs (14 to 35 atoms): 12 to 65 s each on 16 vCPUs (AMD EPYC)."]}